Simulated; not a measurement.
{"property": "nucleation of a metal on a surface: a small cluster, flat against heaped", "metal": "Al", "atoms": 4, "substrate": "W(110)", "series": ["Al clusters on W(110), by the number of atoms", "Clusters of 4 atoms on W(110), by the metal", "Clusters of 4 Al atoms, by the substrate"], "slab": "The slab was cut from the bulk crystal, and its lowest 48 atoms are held. Its cell has 96 atoms.", "method": "Plane-wave PAW DFT, with a dipole correction, a 3×3 k-mesh and 0.15 eV of Gaussian smearing, from which the energies are extrapolated to none. r²SCAN+rVV10 (cutoff 450 eV) chose the structures. RPBE (420 eV) and PBEsol (420 eV) relaxed those again wherever they give a value, with no wider search. Each of these has its own lattice constant. In the DFT code each final energy had a search for lower electronic states with collinear spins, which doesn't try every magnetic order. There is no spin–orbit, zero-point or thermal term, and no vibrations were calculated. The free atom is in each method's lowest state, which needn't be the real atom's.", "search": "The learned potentials PET-MAD-S v1.6.0 and PET-OMat-S v1.0.0 (with D3) relaxed 200 random, grown and altered starts, and any that split or came within 4.3 Å of its periodic image was dropped. r²SCAN+rVV10 at 450 eV on a 2×2 k-mesh shifted off Γ began to relax 9 of their low structures, and went on with 2, of which 2 had the full settings. A potential also chose some of the relaxations' steps, but every structure here ends on DFT's own forces (at most 0.06 eV/Å, or 0.08 in the other relaxed methods).", "definitions": "A cluster is heaped if an atom sits on top of others, or stands over 1.2 Å above one and clearly further from the slab, so an upright one counts. Any other is called flat, and can be tilted, puckered or even three-dimensional. Either may be a saddle. One under which a bond of the slab has parted counts apart, as reacted. Reactions, alloying and defects weren't searched for. But for their difference, the energies are of the lower of flat and heaped, and a positive binding is a gain.", "known_errors": "This method missed our own marks against measurements. In r²SCAN+rVV10, dimers' binding on metals had a median error of 47% (0.09 eV; always guessing the measured median gives 34%), too strong in 6 of 14, with the right sign in 10 of 11 changes over 0.1 eV. Lone atoms' binding, nearly all on metals, had a median error of 26% (0.53 eV; always guessing the measured median gives 15%), too strong in 21 of 26, with the right sign in 48 of 62 changes over 0.1 eV. Whether the flat cluster of six is the lower gave the observed wetting in 50 of 59 pairs, and wrongly said 'wets' in 9 and 'does not wet' in 0, while guessing that metals alone are wetted gets 50. No nitride, silica or passivated face was among these. A search of twice the effort from another seed, on 25 random pairs of this sort, ended over 0.1 eV lower for 8 of 129 structures and as much higher for 1 (by at most 1.2 eV, or 11% of that one's binding against free atoms). It found 6 forms that the first hadn't, and missed 3. With a denser mesh (and a metal one layer thicker) or a wider sheet, the binding per atom of 12 clusters of four against free atoms moved by at most 0.09 eV (2%). Heaped less flat moved by at most 0.11 eV (10% of its mean size), but for one case whose new search missed the lowest heap, by 2.0 eV.", "energies_eV": {"heaped less flat, for the whole cluster (positive if flat is lower)": {"r²SCAN+rVV10": 1.65, "RPBE": 1.3, "PBEsol": 1.56}, "binding per atom, against lone adatoms": {"r²SCAN+rVV10": 0.33, "RPBE": 0.31, "PBEsol": 0.34}, "binding of the last atom, against a lone adatom": {"r²SCAN+rVV10": 0.57, "RPBE": 0.52, "PBEsol": 0.56}, "energy per atom over the bulk metal": {"r²SCAN+rVV10": -0.87, "RPBE": -0.72, "PBEsol": -0.77}, "binding per atom, against free atoms": {"r²SCAN+rVV10": 4.61, "RPBE": 3.88, "PBEsol": 4.58}, "binding against two clusters, of 2 and 2 atoms": {"r²SCAN+rVV10": 0.59, "RPBE": 0.55, "PBEsol": 0.61}}, "agreement_on_the_sign": {"heaped less flat, for the whole cluster (positive if flat is lower)": "all 3 methods agree", "binding per atom, against lone adatoms": "all 3 methods agree"}, "structures_in_r²SCAN+rVV10": {"surface_cell_ang": [[10.95, -7.74], [7.3, 10.33]], "flat": {"shape": "planar", "raised_atoms": 0, "distances_between_neighbours_ang": [2.7, 2.7, 2.7, 2.7, 3.22], "each_atom's_nearest_in_the_slab_ang": ["W 2.62, W 2.65, W 2.93, W 2.93", "W 2.62, W 2.65, W 2.93, W 2.93", "W 2.62, W 2.62", "W 2.62, W 2.62"], "heights_over_the_clean_slab's_highest_atom_but_H_ang": [2.01, 2.01, 2.1, 2.1], "largest_move_of_a_slab_atom_but_H_ang": 0.12, "bader_charge_e": 2.6, "atoms'_Hirshfeld_moments_muB": [0.0, 0.0, 0.0, 0.0], "moment_of_the_cell_muB": 0.0, "work_function_eV": 4.69, "binding_within_the_cluster_lifted_off_and_frozen_eV": 6.29, "binding_of_that_frozen_cluster_to_the_slab_eV": 12.16, "distance_to_its_periodic_image_ang": 9.1, "atoms_from_its_middle_ang": ["Al -0.93 -1.32 -0.04", "Al 0.93 1.32 -0.04", "Al 1.77 -1.25 0.04", "Al -1.77 1.25 0.04"], "nearest_slab_atoms_ang": ["W -0.84 2.63 -1.98", "W -2.76 -0.09 -1.98", "W 0.84 -2.63 -1.98", "W 2.76 0.09 -1.98", "W 1.88 2.66 -2.09", "W -1.88 -2.66 -2.09", "W 0.00 0.00 -2.14", "W 3.62 -2.56 -1.97", "W -3.62 2.56 -1.97"]}, "heaped": {"shape": "three-dimensional", "raised_atoms": 1, "distances_between_neighbours_ang": [2.52, 2.52, 2.71, 2.78, 2.78], "each_atom's_nearest_in_the_slab_ang": ["W 2.55, W 2.71, W 2.92", "W 2.55, W 2.71, W 2.92", "W 2.63, W 2.63, W 2.97", "W 3.79"], "heights_over_the_clean_slab's_highest_atom_but_H_ang": [2.06, 2.06, 2.08, 3.82], "largest_move_of_a_slab_atom_but_H_ang": 0.1, "atoms'_Hirshfeld_moments_muB": [0.0, 0.0, 0.0, 0.0], "moment_of_the_cell_muB": 0.0, "work_function_eV": 4.7, "binding_within_the_cluster_lifted_off_and_frozen_eV": 6.25, "binding_of_that_frozen_cluster_to_the_slab_eV": 10.54, "distance_to_its_periodic_image_ang": 9.0, "atoms_from_its_middle_ang": ["Al -1.48 -1.16 -0.45", "Al 0.60 1.79 -0.45", "Al 1.29 -0.91 -0.43", "Al -0.41 0.29 1.32"], "nearest_slab_atoms_ang": ["W 1.34 3.04 -2.54", "W -2.43 -2.27 -2.54", "W 0.32 -2.27 -2.46", "W 2.25 0.46 -2.46", "W -0.54 0.38 -2.47", "W 3.08 -2.17 -2.43", "W -3.28 0.36 -2.44", "W -1.43 2.97 -2.44"]}}, "lone_adatom": {"binding_against_the_free_atom_eV": {"r²SCAN+rVV10": 4.28, "RPBE": 3.57, "PBEsol": 4.24}, "in_r²SCAN+rVV10": {"each_atom's_nearest_in_the_slab_ang": ["W 2.55, W 2.55, W 2.90, W 2.90"], "heights_over_the_clean_slab's_highest_atom_but_H_ang": [1.93], "largest_move_of_a_slab_atom_but_H_ang": 0.08, "bader_charge_e": 0.82, "atoms'_Hirshfeld_moments_muB": [0.0], "moment_of_the_cell_muB": 0.0, "work_function_eV": 4.81}}, "free_atom's_unpaired_electrons": {"r²SCAN+rVV10": 1.0, "RPBE": 1.0, "PBEsol": 1.0}, "bulk_metal_cohesive_energy_eV": {"r²SCAN+rVV10": 3.74, "RPBE": 3.16, "PBEsol": 3.81}, "clean_slab_in_r²SCAN+rVV10": {"work_function_eV": 4.98}, "other_runs": "Those of the lone adatom, the clean slab and the other references are in this pair's record of two atoms, and each smaller cluster's in its own.", "run_times": ["search for a cluster's structures on the learned potential PET-MAD-S v1.6.0 (100 atoms): 343 s on 8 vCPUs (AMD EPYC).", "search for a cluster's structures on the learned potential PET-OMat-S v1.0.0 (100 atoms): 315 s on 8 vCPUs (AMD EPYC).", "r²SCAN+rVV10 points of a first look at a cluster (first steps chosen on PET-MAD-S v1.6.0, corrected to them), in the DFT code, 5 runs (100 atoms): 170 to 270 s each on 8 vCPUs (AMD EPYC).", "r²SCAN+rVV10 points of a first look at a cluster (first steps chosen on PET-OMat-S v1.0.0, corrected to them), in the DFT code, 4 runs (100 atoms): 230 to 252 s each on 8 vCPUs (AMD EPYC).", "r²SCAN+rVV10 points that relax a cluster, with the search for lower states (first steps chosen on PET-MAD-S v1.6.0, corrected to them), in the DFT code, 2 runs (100 atoms): 513 to 652 s each on 32 vCPUs (AMD EPYC).", "RPBE points that relax a cluster, with the search for lower states (first steps chosen on PET-MAD-S v1.6.0, corrected to them), in the DFT code, 2 runs (100 atoms): 225 to 230 s each on 32 vCPUs (AMD EPYC, Intel Xeon).", "PBEsol points that relax a cluster, with the search for lower states (first steps chosen on PET-MAD-S v1.6.0, corrected to them), in the DFT code, 2 runs (100 atoms): 216 to 283 s each on 32 vCPUs (AMD EPYC, Intel Xeon).", "r²SCAN+rVV10 single points of a cluster lifted off its slab, with the search for lower states, in the DFT code, 2 runs (4 atoms): 139 to 141 s each on 8 vCPUs (AMD EPYC)."]}